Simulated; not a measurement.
{"material": "Fm-3m TaN(100) on P4₂/mnm MgTa₂O₆(100)", "family": "metals on semiconductors and insulators", "design": {"substrate": "MgTa2O6", "film": "TaN Fm-3m", "fit": 1}, "method": "One abrupt interface between two stoichiometric slabs in vacuum, at 0 K, with the film strained to the substrate. Indices are on the axes of each space group's standard setting. Each crystal was relaxed beforehand in r²SCAN+rVV10 in VASP. The learned potential PET-MAD ranked its faces and endings, and with D3 chose the arrangement, and but for magnetic metals and some other magnets set the film's thinning and inner displacements and each slab's far face, which DFT holds as they are. r²SCAN+rVV10 in our DFT code (PAW, 480 eV, dipole correction) relaxed up to 6 Å on each side of the interface, and the same atoms of each slab alone, for up to three pairs of endings. The values are those of the pair with the highest work of separation less the cost of its two cuts, which is the potential's less what the bare slabs gain in DFT. Band edges are those of the unstrained bulk crystals in HSE06, plus any spin–orbit shift from r²SCAN in VASP, lined up by the atoms' potentials in each slab's middle, and followed to the interface along any field there.", "check_against_measurements": {"summary": "The barriers were compared with published measurements on 249 pairs, whatever face was measured and with a pair's two barriers related by its measured gap, and were 0.45 eV off for electrons and 0.53 for holes (root mean square), with the largest misses on wide gaps. Their differences between two substrates under one metal beat predicting none, though for electrons only narrowly without the gaps of over 5 eV, but those between two metals on one substrate didn't: they were 0.44 eV off against 0.38, though 70% of those measured at 0.2 eV or more had the right sign. The works were compared with those of 62 pairs, mostly from liquid drops on ceramics or glass and then raised by 28% (the median by which the solid metals' calculated surface energies exceed their liquids' measured surface tensions), and were 0.76 J/m² too high on average, most of all on nitrides, SiC and diamond, and their differences were worse than predicting none (1.04 against 0.54 J/m²). The dipole is unchecked. Where two metals' barriers were calculated to differ by 0.65 eV or more, the measured difference was typically a third of that, so a ranking of metals is the calculation's, and may not hold in real contacts. The 25 electron barriers that were calculated at 0.6 eV or less, with 1.5 eV or more for holes, were 0.5 eV too low on average. About a fifth of the library was added after this comparison: most of its magnets, ordered alloys and semimetals, every crystal of over 24 atoms, and those with Pr, Nd or a noble gas. Eleven electron barriers with those metals, seven of them Cr's, were then 0.77 eV off, or 0.43 without Cr on BN, which was 2.2 eV too low. Three more were stopped unfinished.", "properties": {"electron barrier": {"bar": "missed, with an error in a change of substrate of 0.63 eV, against a bar of 0.40 and 1.31 for predicting no change", "least_change_taken_as_resolved": "0.65 eV"}, "hole barrier": {"bar": "missed, with an error in a change of substrate of 0.80 eV, against a bar of 0.40 and 1.71 for predicting no change", "least_change_taken_as_resolved": "0.8 eV"}}, "failed": {"a barrier's change between two metals on one substrate": "an error of 0.44 eV, against a bar of 0.40 and 0.38 for predicting no change", "work of separation": "an error in a change of 1.04 J/m², against a bar of 0.45 and 0.54 for predicting no change"}}, "known_limit": "Against measurements of liquid metals on crystals with a gap, this method's works of separation did worse than predicting no change. They are those of ideal, clean faces, and can be many times the measured ones, above all on diamond, SiC and nitrides.", "warnings": ["Nothing tests how far the two crystals would react in time, or whether this interface could be grown. Other faces, endings or oxygen contents can give very different values."], "caution": "Some of these results are doubtful; see the notes after them.", "substrate": {"formula": "MgTa2O6", "space_group": "P4_2/mnm", "lattice_lengths_A": [4.706, 4.706, 9.176], "face": "(100)", "cells_in_the_ending": 1, "outer_planes_before_relaxing": "O₃, MgTa₂ at 1.0 Å, O₃ at 1.9 Å, O₃ at 2.4 Å", "on_the_relaxed_bare_face": "each element's outermost atom lies at a depth of 0.0 Å for O, 1.0 Å for Mg and 1.1 Å for Ta", "hse06_gap_eV": 4.44, "r2scan_rvv10_gap_without_spin_orbit_coupling_eV": 3.41, "spin_orbit_coupling_included": true, "bare_ionisation_energy_eV": 9.03, "bare_electron_affinity_eV": 4.58}, "film": {"formula": "TaN", "space_group": "Fm-3m", "lattice_lengths_A": [4.389, 4.389, 4.389], "face": "(100)", "cells_in_the_ending": 1, "outer_planes_before_relaxing": "TaN, TaN at 2.2 Å", "on_the_relaxed_bare_face": "each element's outermost atom lies at a depth of 0.0 Å for N and 0.4 Å for Ta", "note": "The lattice lengths are the unstrained crystal's, and the bare levels the strained film's.", "bare_work_function_eV": 3.13}, "fit": "9 cells of TaN(100) on 2 of MgTa₂O₆(100), with [01-1] along [001], in 86.4 Å² and 252 atoms; the film is strained by +1.1% and −1.4% in the plane and +0.4% along its normal", "values": {"electron_barrier_eV": 0.33, "hole_barrier_eV": 4.12, "work_of_separation_J_per_m2": 2.02, "shortest_distance_across_A": 1.99, "interface_dipole_eV": -1.78}, "standard_errors": {"electron_barrier_eV": 0.2, "hole_barrier_eV": 0.2, "interface_dipole_eV": 0.2}, "definitions": {"electron_barrier_eV": "The substrate's conduction edge less the Fermi level.", "hole_barrier_eV": "The Fermi level less the substrate's valence edge.", "work_of_separation_J_per_m2": "The energy to part the interface into two relaxed slabs, with the film still strained.", "shortest_distance_across_A": "The shortest distance between an atom of the substrate and one of the film.", "interface_dipole_eV": "How far joining raises the film's levels against the substrate's, from where a common vacuum level puts them.", "standard_errors": "Rough allowances for tied endings, a field in a slab, charge in r²SCAN's bands or a semimetal's gap on the k-mesh. They aren't statistical, and leave out the method's own error."}, "search": ["the learned potential PET-MAD, with D3's dispersion, relaxed 32 placings, and has a work of separation of 1.86 J/m² for this one", "MgTa₂O₆ ends, before relaxing and in one cell of its face, in O₃, MgTa₂ at 1.0 Å, O₃ at 1.9 Å, O₃ at 2.4 Å", "TaN ends, before relaxing and in one cell of its face, in TaN, TaN at 2.2 Å"], "other_endings": [], "bonding": "shortest distance across 1.99 Å (N–Ta, the film's atom first); contacts within 1.17 times their covalent radii and 0.7 Å of both atoms' shortest: N–Ta 2.3 per nm² at 1.99 Å, Ta–O 6.9 per nm² at 2.06–2.15 Å", "structure": {"cell_A": [[0.0, 9.176, 0.0], [-9.411, 0.0, 0.0], [0.0, 0.0, 46.08]], "symbols": "O O O Mg Ta Ta O O O O O O Mg Ta Ta O O O O O O Mg Ta Ta O O O O O O Mg Ta Ta O O O O O O Mg Ta Ta O O O O O O Mg Ta Ta O O O O O O Mg Ta Ta O O O O O O Mg Ta Ta O O O O O O Mg Ta Ta O O O O O O Mg Ta Ta O O O O O O Mg Ta Ta O O O O O O Mg Ta Ta O O O O O O Mg Ta Ta O O O O O O Mg Ta Ta O O O O O O Mg Ta Ta O O O O O O Mg Ta Ta O O O Ta N Ta N Ta N Ta N Ta N Ta N Ta N Ta N Ta N Ta N Ta N Ta N Ta N Ta N Ta N Ta N Ta N Ta N Ta N Ta N Ta N Ta N Ta N Ta N Ta N Ta N Ta N Ta N Ta N Ta N Ta N Ta N Ta N Ta N Ta N Ta N Ta N Ta N Ta N Ta N Ta N Ta N Ta N Ta N Ta N Ta N Ta N Ta N Ta N Ta N Ta N Ta N Ta N Ta N", "substrate_atoms": 144, "positions_from_the_learned_potential_A": [[-1.88, 6.27, 7.08], [-1.88, 2.91, 7.09], [-1.57, 9.18, 7.22], [-2.35, 4.59, 8.06], [-2.25, 1.53, 8.19], [-2.25, 7.65, 8.19], [-3.5, 9.17, 8.81], [-3.47, 2.95, 9.05], [-3.47, 6.23, 9.05], [-1.01, 7.59, 9.6], [-1.01, 1.59, 9.6], [-0.96, 4.59, 9.63], [-4.67, 9.17, 10.48], [-4.69, 6.11, 10.51], [-4.69, 3.07, 10.51], [-3.81, 4.59, 11.4], [-3.76, 1.61, 11.44], [-3.77, 7.57, 11.44], [-1.42, 6.2, 11.92], [-1.42, 2.98, 11.92], [-1.46, 0.0, 11.97], [-2.35, 4.59, 12.86], [-2.35, 1.54, 12.86], [-2.35, 7.64, 12.86], [-3.25, 0.0, 13.76], [-3.3, 2.98, 13.81], [-3.3, 6.19, 13.81], [-0.95, 7.57, 14.27], [-0.95, 1.6, 14.27], [-0.9, 4.59, 14.32], [-4.71, 0.0, 15.22], [-4.71, 6.13, 15.22], [-4.71, 3.05, 15.22], [-3.81, 4.59, 16.11], [-3.76, 1.6, 16.17], [-3.76, 7.57, 16.17], [-1.4, 6.19, 16.62], [-1.4, 2.98, 16.62], [-1.46, 0.0, 16.67], [-2.35, 4.59, 17.57], [-2.35, 1.54, 17.57], [-2.35, 7.64, 17.57], [-3.25, 0.0, 18.47], [-3.3, 2.98, 18.52], [-3.3, 6.19, 18.52], [-0.95, 7.57, 18.97], [-0.95, 1.6, 18.97], [-0.9, 4.59, 19.03], [-4.71, 0.0, 19.92], [-4.71, 6.13, 19.92], [-4.71, 3.05, 19.92], [-3.86, 4.59, 20.84], [-3.8, 1.56, 20.83], [-3.8, 7.61, 20.83], [-1.45, 6.18, 21.28], [-1.44, 3.0, 21.28], [-1.45, 0.0, 21.34], [-2.44, 4.59, 22.23], [-2.42, 1.55, 22.17], [-2.41, 7.63, 22.17], [-3.27, 0.0, 23.08], [-3.31, 2.95, 23.18], [-3.3, 6.23, 23.18], [-0.98, 7.57, 23.56], [-0.98, 1.6, 23.56], [-1.0, 4.59, 23.6], [-4.48, 9.17, 24.64], [-4.55, 6.16, 24.77], [-4.55, 3.01, 24.78], [-3.4, 4.59, 25.43], [-3.47, 1.54, 25.51], [-3.47, 7.63, 25.51], [-6.59, 6.27, 7.08], [-6.58, 2.91, 7.09], [-6.28, 9.18, 7.22], [-7.06, 4.59, 8.06], [-6.95, 1.53, 8.19], [-6.95, 7.65, 8.19], [-8.21, 9.17, 8.81], [-8.17, 2.95, 9.05], [-8.17, 6.23, 9.05], [-5.72, 7.59, 9.6], [-5.72, 1.59, 9.6], [-5.67, 4.59, 9.63], [-9.37, 9.17, 10.48], [-9.4, 6.11, 10.51], [-9.4, 3.07, 10.51], [-8.51, 4.59, 11.4], [-8.47, 1.61, 11.44], [-8.47, 7.57, 11.44], [-6.13, 6.2, 11.92], [-6.13, 2.98, 11.92], [-6.17, 0.0, 11.97], [-7.06, 4.59, 12.86], [-7.06, 1.54, 12.86], [-7.06, 7.64, 12.86], [-7.96, 0.0, 13.76], [-8.01, 2.98, 13.81], [-8.01, 6.19, 13.81], [-5.66, 7.57, 14.27], [-5.66, 1.6, 14.27], [-5.6, 4.59, 14.32], [0.0, 0.0, 15.22], [0.0, 6.13, 15.22], [0.0, 3.05, 15.22], [-8.51, 4.59, 16.11], [-8.46, 1.6, 16.17], [-8.46, 7.57, 16.17], [-6.11, 6.19, 16.62], [-6.11, 2.98, 16.62], [-6.16, 0.0, 16.67], [-7.06, 4.59, 17.57], [-7.06, 1.54, 17.57], [-7.06, 7.64, 17.57], [-7.96, 0.0, 18.47], [-8.01, 2.98, 18.52], [-8.01, 6.19, 18.52], [-5.66, 7.57, 18.97], [-5.66, 1.6, 18.97], [-5.6, 4.59, 19.03], [0.0, 0.0, 19.92], [0.0, 6.13, 19.92], [0.0, 3.05, 19.92], [-8.52, 4.59, 20.88], [-8.43, 1.64, 21.01], [-8.43, 7.53, 21.01], [-6.06, 6.21, 21.46], [-6.06, 2.96, 21.46], [-6.11, 0.0, 21.5], [-6.94, 4.59, 22.36], [-7.0, 1.52, 22.36], [-7.0, 7.66, 22.35], [-7.93, 9.17, 23.31], [-7.93, 3.04, 23.42], [-7.93, 6.13, 23.42], [-5.68, 7.56, 23.92], [-5.68, 1.61, 23.92], [-5.55, 4.59, 23.99], [-0.17, 9.17, 24.56], [-0.07, 6.14, 24.43], [-0.07, 3.04, 24.44], [-9.27, 4.59, 25.72], [-9.28, 1.66, 25.74], [-9.29, 7.51, 25.74], [-5.1, 3.04, 38.63], [-6.67, 1.52, 39.0], [-6.6, 1.52, 36.71], [-5.03, 3.06, 36.46], [-5.1, 3.05, 34.25], [-6.67, 1.52, 34.45], [-6.48, 1.52, 32.24], [-4.89, 3.01, 31.95], [-4.92, 3.07, 29.75], [-6.55, 1.51, 29.99], [-6.4, 1.61, 27.81], [-5.27, 3.07, 26.67], [-5.1, 6.1, 38.63], [-6.67, 4.58, 39.0], [-6.6, 4.58, 36.71], [-5.03, 6.11, 36.46], [-5.1, 6.11, 34.25], [-6.67, 4.58, 34.45], [-6.45, 4.53, 32.24], [-5.06, 6.2, 31.96], [-4.96, 6.12, 29.77], [-6.6, 4.56, 29.98], [-6.38, 4.59, 27.78], [-5.27, 6.1, 26.68], [-5.1, 9.16, 38.63], [-6.67, 7.63, 39.0], [-6.6, 7.64, 36.71], [-5.03, 9.17, 36.46], [-5.1, 9.17, 34.25], [-6.67, 7.64, 34.45], [-6.6, 7.71, 32.24], [-4.95, 9.15, 31.93], [-4.97, 9.15, 29.69], [-6.66, 7.69, 29.99], [-6.39, 7.56, 27.81], [-4.98, 9.18, 27.39], [-1.96, 3.04, 38.63], [-3.53, 1.52, 39.0], [-3.46, 1.52, 36.71], [-1.89, 3.06, 36.46], [-1.96, 3.05, 34.25], [-3.53, 1.52, 34.45], [-3.38, 1.47, 32.24], [-1.96, 3.13, 31.99], [-1.93, 3.1, 29.72], [-3.36, 1.46, 29.95], [-3.49, 1.61, 27.56], [-1.81, 3.08, 27.56], [-1.96, 6.1, 38.63], [-3.53, 4.58, 39.0], [-3.46, 4.58, 36.71], [-1.89, 6.11, 36.46], [-1.96, 6.11, 34.25], [-3.53, 4.58, 34.45], [-3.47, 4.67, 32.25], [-1.82, 6.12, 31.99], [-1.79, 6.13, 29.72], [-3.39, 4.66, 29.96], [-3.54, 4.59, 27.52], [-1.83, 6.09, 27.55], [-1.96, 9.16, 38.63], [-3.53, 7.63, 39.0], [-3.46, 7.64, 36.71], [-1.89, 9.17, 36.46], [-1.96, 9.17, 34.25], [-3.53, 7.64, 34.45], [-3.41, 7.63, 32.24], [-1.79, 9.11, 32.01], [-1.77, 9.13, 29.75], [-3.37, 7.65, 29.95], [-3.49, 7.57, 27.56], [-1.89, 0.01, 27.62], [-8.24, 3.04, 38.63], [-0.39, 1.52, 39.0], [-0.33, 1.52, 36.71], [-8.17, 3.06, 36.46], [-8.23, 3.05, 34.25], [-0.4, 1.52, 34.45], [-0.36, 1.61, 32.25], [-8.07, 3.05, 32.03], [-8.18, 2.98, 29.84], [-0.42, 1.59, 30.06], [-0.18, 1.53, 27.78], [-8.01, 3.09, 27.71], [-8.24, 6.1, 38.63], [-0.39, 4.58, 39.0], [-0.33, 4.58, 36.71], [-8.17, 6.11, 36.46], [-8.23, 6.11, 34.25], [-0.4, 4.58, 34.45], [-0.29, 4.55, 32.25], [-8.03, 6.03, 32.03], [-8.21, 6.1, 29.84], [-0.3, 4.53, 30.05], [-0.22, 4.59, 27.79], [-8.0, 6.09, 27.73], [-8.24, 9.16, 38.63], [-0.39, 7.63, 39.0], [-0.33, 7.64, 36.71], [-8.17, 9.17, 36.46], [-8.23, 9.17, 34.25], [-0.4, 7.64, 34.45], [-0.2, 7.59, 32.26], [-8.17, 0.1, 32.03], [-8.24, 0.08, 29.83], [-0.25, 7.64, 30.07], [-0.19, 7.63, 27.78], [-7.95, 9.16, 27.71]], "relaxed_positions_A": [[-1.88, 6.27, 7.08], [-1.88, 2.91, 7.09], [-1.57, 9.18, 7.22], [-2.35, 4.59, 8.06], [-2.25, 1.53, 8.19], [-2.25, 7.65, 8.19], [-3.5, 9.17, 8.81], [-3.47, 2.95, 9.05], [-3.47, 6.23, 9.05], [-1.01, 7.59, 9.6], [-1.01, 1.59, 9.6], [-0.96, 4.59, 9.63], [-4.67, 9.17, 10.48], [-4.69, 6.11, 10.51], [-4.69, 3.07, 10.51], [-3.81, 4.59, 11.4], [-3.76, 1.61, 11.44], [-3.77, 7.57, 11.44], [-1.42, 6.2, 11.92], [-1.42, 2.98, 11.92], [-1.46, 0.0, 11.97], [-2.35, 4.59, 12.86], [-2.35, 1.54, 12.86], [-2.35, 7.64, 12.86], [-3.25, 0.0, 13.76], [-3.3, 2.98, 13.81], [-3.3, 6.19, 13.81], [-0.95, 7.57, 14.27], [-0.95, 1.6, 14.27], [-0.9, 4.59, 14.32], [-4.71, 0.0, 15.22], [-4.71, 6.13, 15.22], [-4.71, 3.05, 15.22], [-3.81, 4.59, 16.11], [-3.76, 1.6, 16.17], [-3.76, 7.57, 16.17], [-1.4, 6.19, 16.62], [-1.4, 2.98, 16.62], [-1.46, 0.0, 16.67], [-2.35, 4.59, 17.57], [-2.35, 1.54, 17.57], [-2.35, 7.64, 17.57], [-3.25, 0.0, 18.47], [-3.3, 2.98, 18.52], [-3.3, 6.19, 18.52], [-0.95, 7.57, 18.97], [-0.95, 1.6, 18.97], [-0.9, 4.59, 19.03], [-4.71, 0.0, 19.92], [-4.71, 6.13, 19.92], [-4.71, 3.05, 19.92], [-3.83, 4.59, 20.8], [-3.79, 1.57, 20.79], [-3.79, 7.61, 20.79], [-1.44, 6.18, 21.26], [-1.44, 2.99, 21.26], [-1.47, 0.0, 21.33], [-2.44, 4.59, 22.23], [-2.42, 1.55, 22.19], [-2.42, 7.62, 22.19], [-3.31, 0.0, 23.05], [-3.34, 2.95, 23.14], [-3.34, 6.22, 23.14], [-1.0, 7.57, 23.57], [-1.0, 1.6, 23.57], [-1.02, 4.59, 23.63], [-4.47, 9.18, 24.66], [-4.56, 6.16, 24.8], [-4.56, 3.01, 24.8], [-3.38, 4.59, 25.41], [-3.44, 1.55, 25.47], [-3.44, 7.62, 25.47], [-6.59, 6.27, 7.08], [-6.58, 2.91, 7.09], [-6.28, 9.18, 7.22], [-7.06, 4.59, 8.06], [-6.95, 1.53, 8.19], [-6.95, 7.65, 8.19], [-8.21, 9.17, 8.81], [-8.17, 2.95, 9.05], [-8.17, 6.23, 9.05], [-5.72, 7.59, 9.6], [-5.72, 1.59, 9.6], [-5.67, 4.59, 9.63], [-9.37, 9.17, 10.48], [-9.4, 6.11, 10.51], [-9.4, 3.07, 10.51], [-8.51, 4.59, 11.4], [-8.47, 1.61, 11.44], [-8.47, 7.57, 11.44], [-6.13, 6.2, 11.92], [-6.13, 2.98, 11.92], [-6.17, 0.0, 11.97], [-7.06, 4.59, 12.86], [-7.06, 1.54, 12.86], [-7.06, 7.64, 12.86], [-7.96, 0.0, 13.76], [-8.01, 2.98, 13.81], [-8.01, 6.19, 13.81], [-5.66, 7.57, 14.27], [-5.66, 1.6, 14.27], [-5.6, 4.59, 14.32], [0.0, 0.0, 15.22], [0.0, 6.13, 15.22], [0.0, 3.05, 15.22], [-8.51, 4.59, 16.11], [-8.46, 1.6, 16.17], [-8.46, 7.57, 16.17], [-6.11, 6.19, 16.62], [-6.11, 2.98, 16.62], [-6.16, 0.0, 16.67], [-7.06, 4.59, 17.57], [-7.06, 1.54, 17.57], [-7.06, 7.64, 17.57], [-7.96, 0.0, 18.47], [-8.01, 2.98, 18.52], [-8.01, 6.19, 18.52], [-5.66, 7.57, 18.97], [-5.66, 1.6, 18.97], [-5.6, 4.59, 19.03], [0.0, 0.0, 19.92], [0.0, 6.13, 19.92], [0.0, 3.05, 19.92], [-8.51, 4.59, 20.85], [-8.42, 1.66, 20.97], [-8.42, 7.52, 20.97], [-6.05, 6.21, 21.44], [-6.05, 2.96, 21.44], [-6.12, 0.0, 21.49], [-6.92, 4.59, 22.37], [-6.99, 1.52, 22.37], [-6.99, 7.65, 22.37], [-7.94, 9.18, 23.28], [-7.96, 3.03, 23.4], [-7.96, 6.15, 23.4], [-5.69, 7.56, 23.9], [-5.69, 1.61, 23.9], [-5.55, 4.59, 23.98], [-0.15, 9.18, 24.57], [-0.07, 6.14, 24.46], [-0.07, 3.04, 24.46], [-9.22, 4.59, 25.72], [-9.25, 1.67, 25.75], [-9.25, 7.51, 25.75], [-5.32, 3.06, 38.61], [-6.89, 1.53, 38.97], [-6.82, 1.54, 36.68], [-5.25, 3.07, 36.43], [-5.32, 3.06, 34.22], [-6.89, 1.54, 34.42], [-6.44, 1.52, 32.25], [-4.91, 3.06, 31.92], [-4.91, 3.07, 29.69], [-6.56, 1.52, 29.95], [-6.38, 1.59, 27.78], [-5.36, 3.07, 26.63], [-5.32, 6.11, 38.61], [-6.89, 4.59, 38.97], [-6.82, 4.6, 36.68], [-5.25, 6.13, 36.43], [-5.32, 6.12, 34.22], [-6.89, 4.59, 34.42], [-6.44, 4.59, 32.24], [-4.91, 6.12, 31.92], [-4.91, 6.1, 29.69], [-6.58, 4.59, 29.92], [-6.43, 4.59, 27.75], [-5.36, 6.1, 26.63], [-5.32, 9.17, 38.61], [-6.89, 7.65, 38.97], [-6.82, 7.65, 36.68], [-5.25, 9.19, 36.43], [-5.32, 9.18, 34.22], [-6.89, 7.65, 34.42], [-6.44, 7.65, 32.24], [-4.9, 9.17, 31.9], [-5.01, 9.18, 29.64], [-6.56, 7.66, 29.94], [-6.38, 7.59, 27.78], [-4.9, 9.17, 27.34], [-2.18, 3.06, 38.61], [-3.75, 1.53, 38.97], [-3.69, 1.54, 36.68], [-2.11, 3.07, 36.43], [-2.18, 3.06, 34.22], [-3.76, 1.54, 34.42], [-3.35, 1.53, 32.24], [-1.8, 3.06, 31.96], [-1.79, 3.1, 29.7], [-3.36, 1.51, 29.87], [-3.45, 1.64, 27.53], [-1.83, 3.07, 27.49], [-2.18, 6.11, 38.61], [-3.75, 4.59, 38.97], [-3.69, 4.6, 36.68], [-2.11, 6.13, 36.43], [-2.18, 6.12, 34.22], [-3.76, 4.59, 34.42], [-3.33, 4.59, 32.26], [-1.8, 6.11, 31.96], [-1.79, 6.07, 29.71], [-3.35, 4.59, 29.9], [-3.47, 4.58, 27.48], [-1.83, 6.11, 27.5], [-2.18, 9.17, 38.61], [-3.75, 7.65, 38.97], [-3.69, 7.65, 36.68], [-2.11, 9.19, 36.43], [-2.18, 9.18, 34.22], [-3.76, 7.65, 34.42], [-3.35, 7.64, 32.24], [-1.8, 9.18, 32.0], [-1.82, 9.17, 29.73], [-3.36, 7.66, 29.86], [-3.45, 7.53, 27.53], [-1.91, -0.0, 27.66], [-8.46, 3.06, 38.61], [-0.61, 1.53, 38.97], [-0.55, 1.54, 36.68], [-8.39, 3.07, 36.43], [-8.45, 3.06, 34.22], [-0.62, 1.54, 34.42], [-0.21, 1.53, 32.26], [-8.03, 3.06, 32.03], [-8.19, 2.95, 29.86], [-0.37, 1.51, 30.07], [-0.14, 1.55, 27.82], [-8.02, 3.1, 27.75], [-8.46, 6.11, 38.61], [-0.61, 4.59, 38.97], [-0.55, 4.6, 36.68], [-8.39, 6.13, 36.43], [-8.45, 6.12, 34.22], [-0.62, 4.59, 34.42], [-0.21, 4.59, 32.25], [-8.03, 6.12, 32.03], [-8.19, 6.22, 29.86], [-0.18, 4.59, 30.03], [-0.3, 4.59, 27.82], [-8.02, 6.07, 27.75], [-8.46, 9.17, 38.61], [-0.61, 7.65, 38.97], [-0.55, 7.65, 36.68], [-8.39, 9.19, 36.43], [-8.45, 9.18, 34.22], [-0.62, 7.65, 34.42], [-0.21, 7.65, 32.26], [-8.04, 0.0, 32.01], [-8.23, 0.0, 29.82], [-0.37, 7.66, 30.07], [-0.14, 7.64, 27.82], [-7.95, 9.18, 27.66]], "largest_force_eV_per_A": 0.078}, "notes_on_the_results": {"warnings": ["The Fermi level has reached r²SCAN's own conduction band, whose carriers hold it back, so the barriers are less sure. The edges are read just behind the relaxed atoms."]}, "run_times": ["structure search with the learned potential PET-MAD and D3 (252 atoms): 604 s on 16 vCPUs (AMD EPYC).", "r²SCAN+rVV10 potentials and edges of a bulk crystal in our DFT code (18 atoms): 7 s on 16 vCPUs (AMD EPYC).", "HSE06 band edges of a bulk crystal in our DFT code (18 atoms): 15 s on 16 vCPUs (Intel Xeon).", "r²SCAN+rVV10 relaxation of a slab in our DFT code, 3 runs (108 to 252 atoms): 68 to 2,027 s each on 16 vCPUs (AMD EPYC, Intel Xeon).", "r²SCAN+rVV10 single point of a slab in our DFT code (252 atoms): 314 s on 60 vCPUs (Intel Xeon).", "r²SCAN+rVV10 single point of a slab in our DFT code, 2 runs (108 to 144 atoms): 96 to 199 s each on 16 vCPUs (Intel Xeon)."]}